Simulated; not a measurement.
{"property": "migration barrier, by several methods", "host": "GaP", "host_structure": "zinc-blende", "defect": "interstitial B", "charge": -1, "unpaired_electrons": 0, "definition": "The highest point of the lowest path that was found on which the guest can travel without end in at least one direction, counted from the defect's lowest form (a form is a relaxed local minimum), at a fixed charge and spin. As for diffusion in equilibrium, the path needn't pass through that form, though a guest that starts there has to get out of it first. The guest may take a host atom's site while that atom stays beside it (within 3.3 Å for the lowest form, unless the path has a lower one, and about 4.7 Å on the way, or 0.3 Å more in the larger cell). It leaves out the energy to form the defect, and any trapping at others. That path is r²SCAN's, for travel in all three dimensions. A rough first look in r²SCAN tried the charges +3, +1 and −1. This one was taken as the lowest of those over part of the gap. It needn't be the stable one at a given Fermi level.", "in_every_method": "The structures are r²SCAN's, in fixed supercells on the host's r²SCAN lattice, and the other methods' values are at those. A method shares the doubts of those that it builds on. There is no zero-point, thermal or spin–orbit term, and the two functionals have no added dispersion term. The values are for supercells with no spin polarisation, and a state with opposite moments on two parts of the defect can be lower. A charged cell has a uniform background, and no correction, which would nearly cancel in a barrier.", "check_against_measurements": "The measured barriers were of guests and vacancies, mostly in silicon, all under 2.1 eV, and none of a halogen. RPA+ and CCSD(T) came no nearer than r²SCAN. The search can miss a lower form or path, which no later method would mend, and a measured barrier can include trapping or be along a harder direction.", "methods": [{"method": "r²SCAN", "program": "dft", "how": "Plane-wave PAW DFT, on the host's r²SCAN lattice, with the supercell fixed and all atoms free. Forms were relaxed from many starts and joined by climbing-image elastic bands, in r²SCAN at 420 eV, in 64 sites with 2×2×2 k-points. The search then went on from its low forms and hops in 216 sites with one mean-value k-point. In all it took 185 relaxations and 159 bands in r²SCAN. r²SCAN's barrier is from single points on the deciding structures, at 520 eV with 2×2×2 k-points. Those runs were made earlier, and aren't among the times below.", "known_error": "It missed 20 measured barriers in covalent semiconductors by 0.11 eV on average (at worst 0.75 too low).", "barrier_eV": 0.9}, {"method": "HSE06", "program": "dft", "how": "r²SCAN's value, plus the change from r²SCAN to HSE06 in self-consistent single points, in 64 sites at 520 eV with 2×2×2 k-points.", "known_error": "It missed 20 measured barriers in covalent semiconductors by 0.14 eV on average (at worst 0.76 too low).", "barrier_eV": 0.91}, {"method": "RPA+ on r²SCAN's orbitals", "program": "dft", "how": "r²SCAN's value, plus the change from r²SCAN to exact exchange with random-phase correlation and a local short-range correction, evaluated once on r²SCAN's orbitals. That is for the whole cell of 64 sites at 500 eV, without the cores' correlation, at the one k-point (½, ½, 0).", "known_error": "It missed 19 measured barriers in covalent semiconductors by 0.11 eV on average (at worst 0.78 too low). Another k-point moved its change by up to 0.24 eV in a test with a small gap, and by 0.03 or less in four others.", "barrier_eV": 0.78, "each_run_with_its_scf": ["17.7 minutes on 32 vCPUs, with 18 GiB", "17.5 minutes on 32 vCPUs, with 18 GiB"]}, {"method": "RPA+ on HSE06's orbitals", "program": "dft", "how": "HSE06's value, plus the change from HSE06 to exact exchange with random-phase correlation and a local short-range correction, evaluated once on HSE06's orbitals. That is for the whole cell of 64 sites at 500 eV, without the cores' correlation, at the one k-point (½, ½, 0).", "known_error": "It missed 20 measured barriers in covalent semiconductors by 0.11 eV on average (at worst 0.77 too low). Other k-points moved its change by up to 0.05 eV in five hops in Si and Ge.", "barrier_eV": 0.8, "each_run_with_its_scf": ["17.3 minutes on 32 vCPUs, with 23 GiB", "19.8 minutes on 32 vCPUs, with 23 GiB"]}, {"method": "CCSD(T) embedded in RPA+", "program": "dft", "how": "The value in RPA+ on HSE06's orbitals, plus the change when coupled cluster with singles, doubles and perturbative triples replaces it for a region around the defect, in the same cell and at the same k-point. It keeps about 8 to 11 virtual natural orbitals for each occupied one, with an MP2 correction for more. The rest of the crystal stays in RPA+.", "known_error": "It missed 20 measured barriers in covalent semiconductors by 0.11 eV on average (at worst 0.73 too low). A larger region or more virtual orbitals moved it by up to 0.03 eV in five simple closed-shell hops.", "why_null": "It wasn't run, since a region of whole shells, with all the nearest neighbours of the atoms that change, would have over about 48 occupied orbitals, the limit that was set for these machines' memory.", "barrier_eV": null}], "structures": {"about": "r²SCAN's places in the smaller cell, in Å, of the atoms near the change, at the minimum and then at the saddle, where like atoms are paired by nearness. The saddle needn't lie beside the minimum, so the arrows needn't show a single hop, and an atom's periodic image may be nearer to the guest than the place that is shown.", "unit_cell_ang": [[5.451, 0.0, 0.0], [0.0, 5.451, 0.0], [0.0, 0.0, 5.451]], "supercell_ang": [[0.0, 0.0, 10.902], [10.902, 0.0, 0.0], [0.0, 10.902, 0.0]], "atoms": ["B 0.00 0.00 0.00 → -0.54 0.79 -0.50", "P 1.59 0.90 0.10 → 2.17 -1.32 1.22", "Ga -2.04 0.07 -2.85 → -1.60 0.53 -2.29", "Ga 1.98 -1.23 1.07 → 1.24 0.01 -0.40", "P -0.91 1.20 1.23 → -1.01 1.48 1.20", "P -0.69 -1.19 -1.36 → -0.61 -1.43 -1.43", "P 2.41 1.56 -1.76 → 2.38 1.48 -1.74", "P -3.44 1.42 -1.54 → -3.55 1.53 -1.51", "P -0.65 1.41 -4.23 → -0.62 1.44 -4.22", "Ga 3.36 -2.64 -0.23 → 3.46 -2.68 -0.19", "Ga 3.40 0.02 2.56 → 3.47 0.07 2.60", "P -3.36 -1.30 -4.23 → -3.26 -1.17 -4.14", "Ga 0.60 -2.57 2.50 → 0.68 -2.63 2.54", "Ga -2.08 2.74 -0.15 → -2.24 2.94 -0.15", "Ga 3.59 2.92 -0.19 → 3.51 2.81 -0.19", "Ga 0.70 2.63 2.40 → 0.62 2.70 2.48"]}, "run_times": ["r²SCAN single point, in the DFT code, 2 runs (65 atoms): 18 to 22 s each on 16 vCPUs (AMD EPYC).", "HSE06 single point, in the DFT code, 2 runs (65 atoms): 107 to 122 s each on 16 vCPUs (AMD EPYC).", "RPA+ single point on r²SCAN's orbitals, in the DFT code, 2 runs (65 atoms): 1,052 to 1,066 s each on 32 vCPUs (AMD EPYC).", "RPA+ single point on HSE06's orbitals, in the DFT code, 2 runs (65 atoms): 1,037 to 1,189 s each on 32 vCPUs (AMD EPYC)."]}